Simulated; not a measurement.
{"series": "Thermal ALD from Co(Me-amd)2 and Si2Cl6 and then H2", "what_changes": "the film or its face", "about": "These values are gathered from the members' own records, and the series may have further members that aren't given here. A pair of members is compared in the methods that have both. The methods disagree on it if two put it in opposite orders, each by more than any stated margin, and it's otherwise too close to tell if one is within that margin. Signs are counted likewise. A percentage is null where the mean size is within the margin. Agreement between methods doesn't show that they're right.", "quantities": [{"quantity": "the lowest temperature at which the precursor by itself goes on depositing its metal, or a carbide, nitride, oxide or phosphide of it, in K", "methods_and_checks": ["Our own mean-field simulations of thermal ALD on one face of the film, every 25 °C from 50 to 650 °C, with rate constants from plane-wave DFT: rev-vdW-DF2's structures and vibrations, and each functional's single points. Doses are 10 Pa of the precursor for 2 s and 100 Pa of each co-reactant for 10 s. optB88-vdW is close kin to rev-vdW-DF2, and RPBE has no dispersion, which can give a molecule a false barrier to landing. The model has only the film's own surface and buries free carbon only where a quantity says so, so it can miss the decomposition that ends a real window. It assumes that by-products never return, so that an uphill cycle can run, that a dose of Si or B limits itself, and that just one layer of a compound film can react in a cycle, and mixes freely. It also assumes that H and a co-reactant's own species don't crowd the precursor's, though in DFT's layers they do. Many windows rest on that, so a note gives rev-vdW-DF2's value with shared crowding where it differs. Each cycle has its own list of steps, whose choice can change a carbon-bearing precursor's growth hundreds of times, and decide whether there is any. A full layer can jam, since a step's products need their whole size in it, which can give a false lack of growth. Growth can be very sensitive to those sizes: making one residue 7% smaller cut one cycle's a hundredfold, and giving fragments that differ only in H their own sizes, in place of one, moved some onsets by over 200 K, in several functionals alike. Growth counts as the film's where it's near its composition, the precursor doesn't go on depositing with its residues, and no one foreign solid stays favoured, with over one atom a nm² of its foreign elements on the face, through all the doses (in unlimited growth, the precursor's) of the last cycle, or of most of the last ones where they swing. One usually is after some dose, so a real film may be impure. Growth doesn't count as self-limited where a longer dose of the precursor, or of a co-reactant with Al or Zn, was found to raise the deposit steeply, to several layers. All four functionals put every checked deposition from a halide, a carbonyl or RuO4 too far uphill, by about half of its enthalpy's mean size, so a lack of growth, or etching, may be false even where they agree. This model missed our pass mark against published processes (70% of each outcome right, and temperatures within 50 K, better than guessing their median and 75% in order). So did an earlier version, whose cases guided its changes. It ran at its own doses, on flat faces, and is fitted to no case, but wasn't built blind to any. Growth counted, self-limited or not, at any temperature that the paper tried, unless one foreign solid stayed favoured. The figures are rev-vdW-DF2's. Its new cases are too few for a pass. Of 6 processes that grew the metal, it grew it in 3, but all of those are just old cases with one more dose. In 6 that grew an oxide or a nitride, it grew no metal, but nothing else either. For 7 precursors, its temperatures of decomposition were a mean 219 K from the published ones (42% of the absolute temperature; +162 K with its sign), or 120 K (23%; +40 K) if their carbon can become graphite, against 85 K for guessing their median. Many of the published ones are only upper bounds, and one is disputed. On the old cases, which are no test of the changes, it grew the metal in 19 of the 24 that did (RPBE in 4, and rev-vdW-DF2 in 2 if every adsorbate crowds every other), and wrongly in 3 of the 11 that didn't. It was off by 78 K (16%; +58 K) in 18 lowest reported temperatures of growth, against 47 K for guessing, and by 267 K (50%; +255 K) in 8 of decomposition, or 126 K (24%; +37 K) with graphite, against 86 K. Temperatures outside 50 to 650 °C count as those ends, and without graphite 9 of the 15 precursors didn't decompose below 650 °C. Most of the processes that grew the metal burn the ligands of Ru, Rh or Ir, and none confirms the model's growth from a chloride, or of a silicide or an aluminide. The model also missed our pass mark on published processes for Co, Cu, Ni, Pt, W and four nitrides, with no silicide or aluminide among them. They were listed beforehand, but the model was then changed after runs on closely related cycles, and a few weren't calculated. In rev-vdW-DF2 it grew the metal in 13 of 15 that did (7 if every adsorbate crowds every other, and 4 in RPBE), though two of those were only a Cu precursor's own decomposition. The count stayed at 13 until more of nitrogen's steps were added, which made it 14, but that came after these results had been seen, so the gain is no test. It grew the metal in just 2 of 12 more that had been set aside as poorer tests. It grew a conducting nitride in 2 of 10 that did, and only from 450 °C. Of 28 that gave an oxide, another nitride or nothing, it wrongly grew the conductor in 11 (4 with that crowding), and nothing in 14. With O₂ or O₃ as the only co-reactant, all 12 processes of Co, Cu, Ni and W really gave oxides, but it gave the metal in 7. It was off by a mean 122 K (23% of the absolute temperature; +89 K with its sign) in 11 lowest reported temperatures of growth, most of all on the nitrides, against 79 K for guessing their median. In 11 temperatures of decomposition, many only bounds and none on Cu or Ni, it was off by 264 K (51%; +264 K), or 135 K (26%; +84 K) with graphite, against 66 K. Those figures count as 650 °C the 2 that didn't grow below that, and the 7 that didn't decompose (1 with graphite)."], "members": [{"member": "CoSi(100)", "note": "Perhaps lower in rev-vdW-DF2, optB88-vdW and RPBE. With shared crowding, 348 K. Any metal from the precursor by itself grows at this compound face's rates, though it would soon cover the face, so such growth may be false. As the precursor lands, a ligand already lets go of much of its hold on the metal, so its binding includes that, and its first barriers aren't those of the whole molecule. Whether a search finds such a form is partly chance, and can make similar precursors' binding differ by over 2 eV. The precursor's carbon has no sink in the model's main runs, so any that stays shuts the face, and limits the growth by assumption. A lack of deposition by the precursor alone, or a window's upper end, is therefore no sign that it's stable. In the other limit, if its carbon can also become graphite with no barrier, which may be too easy, the precursor alone first goes on depositing at 50 °C in rev-vdW-DF2. Only bare C atoms and chains become graphite, so any other fragments can jam the face, and delay that by over 100 K. Each functional takes free Co(Me-amd)2 at its own lowest spin, with 1 unpaired electron in rev-vdW-DF2, but 3 in r²SCAN+rVV10. On the face they all began from rev-vdW-DF2's spin, so one that favours another may bind it too weakly, by up to several tenths of an eV.", "rev-vdW-DF2": 323.0, "r²SCAN+rVV10": 423.0, "optB88-vdW": 323.0, "RPBE": 323.0}, {"member": "CoSi₂(110)", "note": "No temperature can be given in rev-vdW-DF2, r²SCAN+rVV10, optB88-vdW and RPBE. The precursor's carbon has no sink in the model's main runs, so any that stays shuts the face, and limits the growth by assumption. A lack of deposition by the precursor alone, or a window's upper end, is therefore no sign that it's stable. In the other limit, if its carbon can also become graphite with no barrier, which may be too easy, the precursor alone first goes on depositing at 350 °C in rev-vdW-DF2. Only bare C atoms and chains become graphite, so any other fragments can jam the face, and delay that by over 100 K. Each functional takes free Co(Me-amd)2 at its own lowest spin, with 1 unpaired electron in rev-vdW-DF2, but 3 in r²SCAN+rVV10. On the face they all began from rev-vdW-DF2's spin, so one that favours another may bind it too weakly, by up to several tenths of an eV."}, {"member": "CoSi₂(111)", "note": "With shared crowding, 573 K. Any metal from the precursor by itself grows at this compound face's rates, though it would soon cover the face, so such growth may be false. As the precursor lands, a ligand already lets go of much of its hold on the metal, so its binding includes that, and its first barriers aren't those of the whole molecule. Whether a search finds such a form is partly chance, and can make similar precursors' binding differ by over 2 eV. The precursor's carbon has no sink in the model's main runs, so any that stays shuts the face, and limits the growth by assumption. A lack of deposition by the precursor alone, or a window's upper end, is therefore no sign that it's stable. In the other limit, if its carbon can also become graphite with no barrier, which may be too easy, the precursor alone first goes on depositing at 250 °C in rev-vdW-DF2. Only bare C atoms and chains become graphite, so any other fragments can jam the face, and delay that by over 100 K. Each functional takes free Co(Me-amd)2 at its own lowest spin, with 1 unpaired electron in rev-vdW-DF2, but 3 in r²SCAN+rVV10. On the face they all began from rev-vdW-DF2's spin, so one that favours another may bind it too weakly, by up to several tenths of an eV.", "rev-vdW-DF2": 523.0, "r²SCAN+rVV10": 448.0, "optB88-vdW": 548.0, "RPBE": 748.0}], "agreement": {"margin": 25.0, "all methods but RPBE": {"on_each_member's_sign": {"agree": 2, "disagree": 0}, "on_each_pair's_order": {"agree": 0, "disagree": 0, "too_close_to_tell": 1}}, "all methods": {"on_each_member's_sign": {"agree": 2, "disagree": 0}, "on_each_pair's_order": {"agree": 0, "disagree": 0, "too_close_to_tell": 1}}, "r²SCAN+rVV10 against rev-vdW-DF2": {"on_each_member's_sign": {"agree": 2, "disagree": 0}, "on_each_pair's_order": {"agree": 0, "disagree": 0, "too_close_to_tell": 1}, "mean_difference": 12.5, "mean_absolute_difference_as_percent_of_the_mean_size": 20.7, "mean_absolute_difference_in_changes_between_members_as_percent_of_their_mean_size": 87.5}, "optB88-vdW against rev-vdW-DF2": {"on_each_member's_sign": {"agree": 2, "disagree": 0}, "on_each_pair's_order": {"agree": 1, "disagree": 0}, "mean_difference": 12.5, "mean_absolute_difference_as_percent_of_the_mean_size": 3.0, "mean_absolute_difference_in_changes_between_members_as_percent_of_their_mean_size": 12.5}, "RPBE against rev-vdW-DF2": {"on_each_member's_sign": {"agree": 2, "disagree": 0}, "on_each_pair's_order": {"agree": 1, "disagree": 0}, "mean_difference": 112.0, "mean_absolute_difference_as_percent_of_the_mean_size": 26.6, "mean_absolute_difference_in_changes_between_members_as_percent_of_their_mean_size": 112.5}}}, {"quantity": "the lowest temperature at which one dose of the precursor by itself leaves a C atom a nm² in broken ligands, in K", "methods_and_checks": ["Our own mean-field simulations of thermal ALD on one face of the film, every 25 °C from 50 to 650 °C, with rate constants from plane-wave DFT: rev-vdW-DF2's structures and vibrations, and each functional's single points. Doses are 10 Pa of the precursor for 2 s and 100 Pa of each co-reactant for 10 s. optB88-vdW is close kin to rev-vdW-DF2, and RPBE has no dispersion, which can give a molecule a false barrier to landing. The model has only the film's own surface and buries free carbon only where a quantity says so, so it can miss the decomposition that ends a real window. It assumes that by-products never return, so that an uphill cycle can run, that a dose of Si or B limits itself, and that just one layer of a compound film can react in a cycle, and mixes freely. It also assumes that H and a co-reactant's own species don't crowd the precursor's, though in DFT's layers they do. Many windows rest on that, so a note gives rev-vdW-DF2's value with shared crowding where it differs. Each cycle has its own list of steps, whose choice can change a carbon-bearing precursor's growth hundreds of times, and decide whether there is any. A full layer can jam, since a step's products need their whole size in it, which can give a false lack of growth. Growth can be very sensitive to those sizes: making one residue 7% smaller cut one cycle's a hundredfold, and giving fragments that differ only in H their own sizes, in place of one, moved some onsets by over 200 K, in several functionals alike. Growth counts as the film's where it's near its composition, the precursor doesn't go on depositing with its residues, and no one foreign solid stays favoured, with over one atom a nm² of its foreign elements on the face, through all the doses (in unlimited growth, the precursor's) of the last cycle, or of most of the last ones where they swing. One usually is after some dose, so a real film may be impure. Growth doesn't count as self-limited where a longer dose of the precursor, or of a co-reactant with Al or Zn, was found to raise the deposit steeply, to several layers. All four functionals put every checked deposition from a halide, a carbonyl or RuO4 too far uphill, by about half of its enthalpy's mean size, so a lack of growth, or etching, may be false even where they agree. This model missed our pass mark against published processes (70% of each outcome right, and temperatures within 50 K, better than guessing their median and 75% in order). So did an earlier version, whose cases guided its changes. It ran at its own doses, on flat faces, and is fitted to no case, but wasn't built blind to any. Growth counted, self-limited or not, at any temperature that the paper tried, unless one foreign solid stayed favoured. The figures are rev-vdW-DF2's. Its new cases are too few for a pass. Of 6 processes that grew the metal, it grew it in 3, but all of those are just old cases with one more dose. In 6 that grew an oxide or a nitride, it grew no metal, but nothing else either. For 7 precursors, its temperatures of decomposition were a mean 219 K from the published ones (42% of the absolute temperature; +162 K with its sign), or 120 K (23%; +40 K) if their carbon can become graphite, against 85 K for guessing their median. Many of the published ones are only upper bounds, and one is disputed. On the old cases, which are no test of the changes, it grew the metal in 19 of the 24 that did (RPBE in 4, and rev-vdW-DF2 in 2 if every adsorbate crowds every other), and wrongly in 3 of the 11 that didn't. It was off by 78 K (16%; +58 K) in 18 lowest reported temperatures of growth, against 47 K for guessing, and by 267 K (50%; +255 K) in 8 of decomposition, or 126 K (24%; +37 K) with graphite, against 86 K. Temperatures outside 50 to 650 °C count as those ends, and without graphite 9 of the 15 precursors didn't decompose below 650 °C. Most of the processes that grew the metal burn the ligands of Ru, Rh or Ir, and none confirms the model's growth from a chloride, or of a silicide or an aluminide. The model also missed our pass mark on published processes for Co, Cu, Ni, Pt, W and four nitrides, with no silicide or aluminide among them. They were listed beforehand, but the model was then changed after runs on closely related cycles, and a few weren't calculated. In rev-vdW-DF2 it grew the metal in 13 of 15 that did (7 if every adsorbate crowds every other, and 4 in RPBE), though two of those were only a Cu precursor's own decomposition. The count stayed at 13 until more of nitrogen's steps were added, which made it 14, but that came after these results had been seen, so the gain is no test. It grew the metal in just 2 of 12 more that had been set aside as poorer tests. It grew a conducting nitride in 2 of 10 that did, and only from 450 °C. Of 28 that gave an oxide, another nitride or nothing, it wrongly grew the conductor in 11 (4 with that crowding), and nothing in 14. With O₂ or O₃ as the only co-reactant, all 12 processes of Co, Cu, Ni and W really gave oxides, but it gave the metal in 7. It was off by a mean 122 K (23% of the absolute temperature; +89 K with its sign) in 11 lowest reported temperatures of growth, most of all on the nitrides, against 79 K for guessing their median. In 11 temperatures of decomposition, many only bounds and none on Cu or Ni, it was off by 264 K (51%; +264 K), or 135 K (26%; +84 K) with graphite, against 66 K. Those figures count as 650 °C the 2 that didn't grow below that, and the 7 that didn't decompose (1 with graphite)."], "members": [{"member": "CoSi(100)", "note": "Perhaps lower in rev-vdW-DF2, r²SCAN+rVV10 and optB88-vdW. Any metal from the precursor by itself grows at this compound face's rates, though it would soon cover the face, so such growth may be false. As the precursor lands, a ligand already lets go of much of its hold on the metal, so its binding includes that, and its first barriers aren't those of the whole molecule. Whether a search finds such a form is partly chance, and can make similar precursors' binding differ by over 2 eV. The precursor's carbon has no sink in the model's main runs, so any that stays shuts the face, and limits the growth by assumption. A lack of deposition by the precursor alone, or a window's upper end, is therefore no sign that it's stable. In the other limit, if its carbon can also become graphite with no barrier, which may be too easy, the precursor alone first goes on depositing at 50 °C in rev-vdW-DF2. Only bare C atoms and chains become graphite, so any other fragments can jam the face, and delay that by over 100 K. Each functional takes free Co(Me-amd)2 at its own lowest spin, with 1 unpaired electron in rev-vdW-DF2, but 3 in r²SCAN+rVV10. On the face they all began from rev-vdW-DF2's spin, so one that favours another may bind it too weakly, by up to several tenths of an eV.", "rev-vdW-DF2": 323.0, "r²SCAN+rVV10": 323.0, "optB88-vdW": 323.0, "RPBE": 348.0}, {"member": "CoSi₂(110)", "note": "None up to 923 K in RPBE. Perhaps lower in rev-vdW-DF2, r²SCAN+rVV10 and optB88-vdW. The precursor's carbon has no sink in the model's main runs, so any that stays shuts the face, and limits the growth by assumption. A lack of deposition by the precursor alone, or a window's upper end, is therefore no sign that it's stable. In the other limit, if its carbon can also become graphite with no barrier, which may be too easy, the precursor alone first goes on depositing at 350 °C in rev-vdW-DF2. Only bare C atoms and chains become graphite, so any other fragments can jam the face, and delay that by over 100 K. Each functional takes free Co(Me-amd)2 at its own lowest spin, with 1 unpaired electron in rev-vdW-DF2, but 3 in r²SCAN+rVV10. On the face they all began from rev-vdW-DF2's spin, so one that favours another may bind it too weakly, by up to several tenths of an eV.", "rev-vdW-DF2": 323.0, "r²SCAN+rVV10": 323.0, "optB88-vdW": 323.0}, {"member": "CoSi₂(111)", "note": "Perhaps lower in rev-vdW-DF2, r²SCAN+rVV10, optB88-vdW and RPBE. With shared crowding, 398 K. Any metal from the precursor by itself grows at this compound face's rates, though it would soon cover the face, so such growth may be false. As the precursor lands, a ligand already lets go of much of its hold on the metal, so its binding includes that, and its first barriers aren't those of the whole molecule. Whether a search finds such a form is partly chance, and can make similar precursors' binding differ by over 2 eV. The precursor's carbon has no sink in the model's main runs, so any that stays shuts the face, and limits the growth by assumption. A lack of deposition by the precursor alone, or a window's upper end, is therefore no sign that it's stable. In the other limit, if its carbon can also become graphite with no barrier, which may be too easy, the precursor alone first goes on depositing at 250 °C in rev-vdW-DF2. Only bare C atoms and chains become graphite, so any other fragments can jam the face, and delay that by over 100 K. Each functional takes free Co(Me-amd)2 at its own lowest spin, with 1 unpaired electron in rev-vdW-DF2, but 3 in r²SCAN+rVV10. On the face they all began from rev-vdW-DF2's spin, so one that favours another may bind it too weakly, by up to several tenths of an eV.", "rev-vdW-DF2": 323.0, "r²SCAN+rVV10": 323.0, "optB88-vdW": 323.0, "RPBE": 323.0}], "agreement": {"margin": 25.0, "all methods but RPBE": {"on_each_member's_sign": {"agree": 3, "disagree": 0}, "on_each_pair's_order": {"agree": 0, "disagree": 0, "too_close_to_tell": 3}}, "all methods": {"on_each_member's_sign": {"agree": 3, "disagree": 0}, "on_each_pair's_order": {"agree": 0, "disagree": 0, "too_close_to_tell": 3}}, "r²SCAN+rVV10 against rev-vdW-DF2": {"on_each_member's_sign": {"agree": 3, "disagree": 0}, "on_each_pair's_order": {"agree": 0, "disagree": 0, "too_close_to_tell": 3}, "mean_difference": 0.0, "mean_absolute_difference_as_percent_of_the_mean_size": 0.0, "mean_absolute_difference_in_changes_between_members_as_percent_of_their_mean_size": null}, "optB88-vdW against rev-vdW-DF2": {"on_each_member's_sign": {"agree": 3, "disagree": 0}, "on_each_pair's_order": {"agree": 0, "disagree": 0, "too_close_to_tell": 3}, "mean_difference": 0.0, "mean_absolute_difference_as_percent_of_the_mean_size": 0.0, "mean_absolute_difference_in_changes_between_members_as_percent_of_their_mean_size": null}, "RPBE against rev-vdW-DF2": {"on_each_member's_sign": {"agree": 2, "disagree": 0}, "on_each_pair's_order": {"agree": 0, "disagree": 0, "too_close_to_tell": 1}, "mean_difference": 12.5, "mean_absolute_difference_as_percent_of_the_mean_size": 3.9, "mean_absolute_difference_in_changes_between_members_as_percent_of_their_mean_size": null}}}, {"quantity": "the lowest temperature at which the precursor by itself goes on depositing if its carbon can also become graphite with no barrier, in K", "methods_and_checks": ["Our own mean-field simulations of thermal ALD on one face of the film, every 25 °C from 50 to 650 °C, with rate constants from plane-wave DFT: rev-vdW-DF2's structures and vibrations, and each functional's single points. Doses are 10 Pa of the precursor for 2 s and 100 Pa of each co-reactant for 10 s. optB88-vdW is close kin to rev-vdW-DF2, and RPBE has no dispersion, which can give a molecule a false barrier to landing. The model has only the film's own surface and buries free carbon only where a quantity says so, so it can miss the decomposition that ends a real window. It assumes that by-products never return, so that an uphill cycle can run, that a dose of Si or B limits itself, and that just one layer of a compound film can react in a cycle, and mixes freely. It also assumes that H and a co-reactant's own species don't crowd the precursor's, though in DFT's layers they do. Many windows rest on that, so a note gives rev-vdW-DF2's value with shared crowding where it differs. Each cycle has its own list of steps, whose choice can change a carbon-bearing precursor's growth hundreds of times, and decide whether there is any. A full layer can jam, since a step's products need their whole size in it, which can give a false lack of growth. Growth can be very sensitive to those sizes: making one residue 7% smaller cut one cycle's a hundredfold, and giving fragments that differ only in H their own sizes, in place of one, moved some onsets by over 200 K, in several functionals alike. Growth counts as the film's where it's near its composition, the precursor doesn't go on depositing with its residues, and no one foreign solid stays favoured, with over one atom a nm² of its foreign elements on the face, through all the doses (in unlimited growth, the precursor's) of the last cycle, or of most of the last ones where they swing. One usually is after some dose, so a real film may be impure. Growth doesn't count as self-limited where a longer dose of the precursor, or of a co-reactant with Al or Zn, was found to raise the deposit steeply, to several layers. All four functionals put every checked deposition from a halide, a carbonyl or RuO4 too far uphill, by about half of its enthalpy's mean size, so a lack of growth, or etching, may be false even where they agree. This model missed our pass mark against published processes (70% of each outcome right, and temperatures within 50 K, better than guessing their median and 75% in order). So did an earlier version, whose cases guided its changes. It ran at its own doses, on flat faces, and is fitted to no case, but wasn't built blind to any. Growth counted, self-limited or not, at any temperature that the paper tried, unless one foreign solid stayed favoured. The figures are rev-vdW-DF2's. Its new cases are too few for a pass. Of 6 processes that grew the metal, it grew it in 3, but all of those are just old cases with one more dose. In 6 that grew an oxide or a nitride, it grew no metal, but nothing else either. For 7 precursors, its temperatures of decomposition were a mean 219 K from the published ones (42% of the absolute temperature; +162 K with its sign), or 120 K (23%; +40 K) if their carbon can become graphite, against 85 K for guessing their median. Many of the published ones are only upper bounds, and one is disputed. On the old cases, which are no test of the changes, it grew the metal in 19 of the 24 that did (RPBE in 4, and rev-vdW-DF2 in 2 if every adsorbate crowds every other), and wrongly in 3 of the 11 that didn't. It was off by 78 K (16%; +58 K) in 18 lowest reported temperatures of growth, against 47 K for guessing, and by 267 K (50%; +255 K) in 8 of decomposition, or 126 K (24%; +37 K) with graphite, against 86 K. Temperatures outside 50 to 650 °C count as those ends, and without graphite 9 of the 15 precursors didn't decompose below 650 °C. Most of the processes that grew the metal burn the ligands of Ru, Rh or Ir, and none confirms the model's growth from a chloride, or of a silicide or an aluminide. The model also missed our pass mark on published processes for Co, Cu, Ni, Pt, W and four nitrides, with no silicide or aluminide among them. They were listed beforehand, but the model was then changed after runs on closely related cycles, and a few weren't calculated. In rev-vdW-DF2 it grew the metal in 13 of 15 that did (7 if every adsorbate crowds every other, and 4 in RPBE), though two of those were only a Cu precursor's own decomposition. The count stayed at 13 until more of nitrogen's steps were added, which made it 14, but that came after these results had been seen, so the gain is no test. It grew the metal in just 2 of 12 more that had been set aside as poorer tests. It grew a conducting nitride in 2 of 10 that did, and only from 450 °C. Of 28 that gave an oxide, another nitride or nothing, it wrongly grew the conductor in 11 (4 with that crowding), and nothing in 14. With O₂ or O₃ as the only co-reactant, all 12 processes of Co, Cu, Ni and W really gave oxides, but it gave the metal in 7. It was off by a mean 122 K (23% of the absolute temperature; +89 K with its sign) in 11 lowest reported temperatures of growth, most of all on the nitrides, against 79 K for guessing their median. In 11 temperatures of decomposition, many only bounds and none on Cu or Ni, it was off by 264 K (51%; +264 K), or 135 K (26%; +84 K) with graphite, against 66 K. Those figures count as 650 °C the 2 that didn't grow below that, and the 7 that didn't decompose (1 with graphite)."], "members": [{"member": "CoSi(100)", "note": "Perhaps lower in rev-vdW-DF2, optB88-vdW and RPBE. With shared crowding, 348 K. Any metal from the precursor by itself grows at this compound face's rates, though it would soon cover the face, so such growth may be false. As the precursor lands, a ligand already lets go of much of its hold on the metal, so its binding includes that, and its first barriers aren't those of the whole molecule. Whether a search finds such a form is partly chance, and can make similar precursors' binding differ by over 2 eV. The precursor's carbon has no sink in the model's main runs, so any that stays shuts the face, and limits the growth by assumption. A lack of deposition by the precursor alone, or a window's upper end, is therefore no sign that it's stable. In the other limit, if its carbon can also become graphite with no barrier, which may be too easy, the precursor alone first goes on depositing at 50 °C in rev-vdW-DF2. Only bare C atoms and chains become graphite, so any other fragments can jam the face, and delay that by over 100 K. Each functional takes free Co(Me-amd)2 at its own lowest spin, with 1 unpaired electron in rev-vdW-DF2, but 3 in r²SCAN+rVV10. On the face they all began from rev-vdW-DF2's spin, so one that favours another may bind it too weakly, by up to several tenths of an eV.", "rev-vdW-DF2": 323.0, "r²SCAN+rVV10": 423.0, "optB88-vdW": 323.0, "RPBE": 323.0}, {"member": "CoSi₂(110)", "note": "No temperature can be given in RPBE. With shared crowding, none. The precursor's carbon has no sink in the model's main runs, so any that stays shuts the face, and limits the growth by assumption. A lack of deposition by the precursor alone, or a window's upper end, is therefore no sign that it's stable. In the other limit, if its carbon can also become graphite with no barrier, which may be too easy, the precursor alone first goes on depositing at 350 °C in rev-vdW-DF2. Only bare C atoms and chains become graphite, so any other fragments can jam the face, and delay that by over 100 K. Each functional takes free Co(Me-amd)2 at its own lowest spin, with 1 unpaired electron in rev-vdW-DF2, but 3 in r²SCAN+rVV10. On the face they all began from rev-vdW-DF2's spin, so one that favours another may bind it too weakly, by up to several tenths of an eV.", "rev-vdW-DF2": 623.0, "r²SCAN+rVV10": 698.0, "optB88-vdW": 598.0}, {"member": "CoSi₂(111)", "note": "With shared crowding, 573 K. Any metal from the precursor by itself grows at this compound face's rates, though it would soon cover the face, so such growth may be false. As the precursor lands, a ligand already lets go of much of its hold on the metal, so its binding includes that, and its first barriers aren't those of the whole molecule. Whether a search finds such a form is partly chance, and can make similar precursors' binding differ by over 2 eV. The precursor's carbon has no sink in the model's main runs, so any that stays shuts the face, and limits the growth by assumption. A lack of deposition by the precursor alone, or a window's upper end, is therefore no sign that it's stable. In the other limit, if its carbon can also become graphite with no barrier, which may be too easy, the precursor alone first goes on depositing at 250 °C in rev-vdW-DF2. Only bare C atoms and chains become graphite, so any other fragments can jam the face, and delay that by over 100 K. Each functional takes free Co(Me-amd)2 at its own lowest spin, with 1 unpaired electron in rev-vdW-DF2, but 3 in r²SCAN+rVV10. On the face they all began from rev-vdW-DF2's spin, so one that favours another may bind it too weakly, by up to several tenths of an eV.", "rev-vdW-DF2": 523.0, "r²SCAN+rVV10": 448.0, "optB88-vdW": 548.0, "RPBE": 748.0}], "agreement": {"margin": 25.0, "all methods but RPBE": {"on_each_member's_sign": {"agree": 3, "disagree": 0}, "on_each_pair's_order": {"agree": 2, "disagree": 0, "too_close_to_tell": 1}}, "all methods": {"on_each_member's_sign": {"agree": 3, "disagree": 0}, "on_each_pair's_order": {"agree": 2, "disagree": 0, "too_close_to_tell": 1}}, "r²SCAN+rVV10 against rev-vdW-DF2": {"on_each_member's_sign": {"agree": 3, "disagree": 0}, "on_each_pair's_order": {"agree": 2, "disagree": 0, "too_close_to_tell": 1}, "mean_difference": 33.3, "mean_absolute_difference_as_percent_of_the_mean_size": 17.0, "mean_absolute_difference_in_changes_between_members_as_percent_of_their_mean_size": 58.3}, "optB88-vdW against rev-vdW-DF2": {"on_each_member's_sign": {"agree": 3, "disagree": 0}, "on_each_pair's_order": {"agree": 3, "disagree": 0}, "mean_difference": 0.0, "mean_absolute_difference_as_percent_of_the_mean_size": 3.4, "mean_absolute_difference_in_changes_between_members_as_percent_of_their_mean_size": 16.7}, "RPBE against rev-vdW-DF2": {"on_each_member's_sign": {"agree": 2, "disagree": 0}, "on_each_pair's_order": {"agree": 1, "disagree": 0}, "mean_difference": 112.0, "mean_absolute_difference_as_percent_of_the_mean_size": 26.6, "mean_absolute_difference_in_changes_between_members_as_percent_of_their_mean_size": 112.5}}}, {"quantity": "the width of the film's window of self-limited growth up to 400 °C, in K (25 for each temperature in it)", "methods_and_checks": ["Our own mean-field simulations of thermal ALD on one face of the film, every 25 °C from 50 to 650 °C, with rate constants from plane-wave DFT: rev-vdW-DF2's structures and vibrations, and each functional's single points. Doses are 10 Pa of the precursor for 2 s and 100 Pa of each co-reactant for 10 s. optB88-vdW is close kin to rev-vdW-DF2, and RPBE has no dispersion, which can give a molecule a false barrier to landing. The model has only the film's own surface and buries free carbon only where a quantity says so, so it can miss the decomposition that ends a real window. It assumes that by-products never return, so that an uphill cycle can run, that a dose of Si or B limits itself, and that just one layer of a compound film can react in a cycle, and mixes freely. It also assumes that H and a co-reactant's own species don't crowd the precursor's, though in DFT's layers they do. Many windows rest on that, so a note gives rev-vdW-DF2's value with shared crowding where it differs. Each cycle has its own list of steps, whose choice can change a carbon-bearing precursor's growth hundreds of times, and decide whether there is any. A full layer can jam, since a step's products need their whole size in it, which can give a false lack of growth. Growth can be very sensitive to those sizes: making one residue 7% smaller cut one cycle's a hundredfold, and giving fragments that differ only in H their own sizes, in place of one, moved some onsets by over 200 K, in several functionals alike. Growth counts as the film's where it's near its composition, the precursor doesn't go on depositing with its residues, and no one foreign solid stays favoured, with over one atom a nm² of its foreign elements on the face, through all the doses (in unlimited growth, the precursor's) of the last cycle, or of most of the last ones where they swing. One usually is after some dose, so a real film may be impure. Growth doesn't count as self-limited where a longer dose of the precursor, or of a co-reactant with Al or Zn, was found to raise the deposit steeply, to several layers. All four functionals put every checked deposition from a halide, a carbonyl or RuO4 too far uphill, by about half of its enthalpy's mean size, so a lack of growth, or etching, may be false even where they agree. This model missed our pass mark against published processes (70% of each outcome right, and temperatures within 50 K, better than guessing their median and 75% in order). So did an earlier version, whose cases guided its changes. It ran at its own doses, on flat faces, and is fitted to no case, but wasn't built blind to any. Growth counted, self-limited or not, at any temperature that the paper tried, unless one foreign solid stayed favoured. The figures are rev-vdW-DF2's. Its new cases are too few for a pass. Of 6 processes that grew the metal, it grew it in 3, but all of those are just old cases with one more dose. In 6 that grew an oxide or a nitride, it grew no metal, but nothing else either. For 7 precursors, its temperatures of decomposition were a mean 219 K from the published ones (42% of the absolute temperature; +162 K with its sign), or 120 K (23%; +40 K) if their carbon can become graphite, against 85 K for guessing their median. Many of the published ones are only upper bounds, and one is disputed. On the old cases, which are no test of the changes, it grew the metal in 19 of the 24 that did (RPBE in 4, and rev-vdW-DF2 in 2 if every adsorbate crowds every other), and wrongly in 3 of the 11 that didn't. It was off by 78 K (16%; +58 K) in 18 lowest reported temperatures of growth, against 47 K for guessing, and by 267 K (50%; +255 K) in 8 of decomposition, or 126 K (24%; +37 K) with graphite, against 86 K. Temperatures outside 50 to 650 °C count as those ends, and without graphite 9 of the 15 precursors didn't decompose below 650 °C. Most of the processes that grew the metal burn the ligands of Ru, Rh or Ir, and none confirms the model's growth from a chloride, or of a silicide or an aluminide. The model also missed our pass mark on published processes for Co, Cu, Ni, Pt, W and four nitrides, with no silicide or aluminide among them. They were listed beforehand, but the model was then changed after runs on closely related cycles, and a few weren't calculated. In rev-vdW-DF2 it grew the metal in 13 of 15 that did (7 if every adsorbate crowds every other, and 4 in RPBE), though two of those were only a Cu precursor's own decomposition. The count stayed at 13 until more of nitrogen's steps were added, which made it 14, but that came after these results had been seen, so the gain is no test. It grew the metal in just 2 of 12 more that had been set aside as poorer tests. It grew a conducting nitride in 2 of 10 that did, and only from 450 °C. Of 28 that gave an oxide, another nitride or nothing, it wrongly grew the conductor in 11 (4 with that crowding), and nothing in 14. With O₂ or O₃ as the only co-reactant, all 12 processes of Co, Cu, Ni and W really gave oxides, but it gave the metal in 7. It was off by a mean 122 K (23% of the absolute temperature; +89 K with its sign) in 11 lowest reported temperatures of growth, most of all on the nitrides, against 79 K for guessing their median. In 11 temperatures of decomposition, many only bounds and none on Cu or Ni, it was off by 264 K (51%; +264 K), or 135 K (26%; +84 K) with graphite, against 66 K. Those figures count as 650 °C the 2 that didn't grow below that, and the 7 that didn't decompose (1 with graphite)."], "members": [{"member": "CoSi(100)", "note": "Any metal from the precursor by itself grows at this compound face's rates, though it would soon cover the face, so such growth may be false. As the precursor lands, a ligand already lets go of much of its hold on the metal, so its binding includes that, and its first barriers aren't those of the whole molecule. Whether a search finds such a form is partly chance, and can make similar precursors' binding differ by over 2 eV. The precursor's carbon has no sink in the model's main runs, so any that stays shuts the face, and limits the growth by assumption. A lack of deposition by the precursor alone, or a window's upper end, is therefore no sign that it's stable. In the other limit, if its carbon can also become graphite with no barrier, which may be too easy, the precursor alone first goes on depositing at 50 °C in rev-vdW-DF2. Only bare C atoms and chains become graphite, so any other fragments can jam the face, and delay that by over 100 K. Each functional takes free Co(Me-amd)2 at its own lowest spin, with 1 unpaired electron in rev-vdW-DF2, but 3 in r²SCAN+rVV10. On the face they all began from rev-vdW-DF2's spin, so one that favours another may bind it too weakly, by up to several tenths of an eV.", "rev-vdW-DF2": 0.0, "r²SCAN+rVV10": 0.0, "optB88-vdW": 0.0, "RPBE": 0.0}, {"member": "CoSi₂(110)", "note": "The precursor's carbon has no sink in the model's main runs, so any that stays shuts the face, and limits the growth by assumption. A lack of deposition by the precursor alone, or a window's upper end, is therefore no sign that it's stable. In the other limit, if its carbon can also become graphite with no barrier, which may be too easy, the precursor alone first goes on depositing at 350 °C in rev-vdW-DF2. Only bare C atoms and chains become graphite, so any other fragments can jam the face, and delay that by over 100 K. Each functional takes free Co(Me-amd)2 at its own lowest spin, with 1 unpaired electron in rev-vdW-DF2, but 3 in r²SCAN+rVV10. On the face they all began from rev-vdW-DF2's spin, so one that favours another may bind it too weakly, by up to several tenths of an eV.", "rev-vdW-DF2": 0.0, "r²SCAN+rVV10": 0.0, "optB88-vdW": 0.0, "RPBE": 0.0}, {"member": "CoSi₂(111)", "note": "Any metal from the precursor by itself grows at this compound face's rates, though it would soon cover the face, so such growth may be false. As the precursor lands, a ligand already lets go of much of its hold on the metal, so its binding includes that, and its first barriers aren't those of the whole molecule. Whether a search finds such a form is partly chance, and can make similar precursors' binding differ by over 2 eV. The precursor's carbon has no sink in the model's main runs, so any that stays shuts the face, and limits the growth by assumption. A lack of deposition by the precursor alone, or a window's upper end, is therefore no sign that it's stable. In the other limit, if its carbon can also become graphite with no barrier, which may be too easy, the precursor alone first goes on depositing at 250 °C in rev-vdW-DF2. Only bare C atoms and chains become graphite, so any other fragments can jam the face, and delay that by over 100 K. Each functional takes free Co(Me-amd)2 at its own lowest spin, with 1 unpaired electron in rev-vdW-DF2, but 3 in r²SCAN+rVV10. On the face they all began from rev-vdW-DF2's spin, so one that favours another may bind it too weakly, by up to several tenths of an eV.", "rev-vdW-DF2": 0.0, "r²SCAN+rVV10": 0.0, "optB88-vdW": 0.0, "RPBE": 0.0}], "agreement": {"margin": 25.0, "all methods but RPBE": {"on_each_member's_sign": {"agree": 0, "disagree": 0, "too_close_to_tell": 3}, "on_each_pair's_order": {"agree": 0, "disagree": 0, "too_close_to_tell": 3}}, "all methods": {"on_each_member's_sign": {"agree": 0, "disagree": 0, "too_close_to_tell": 3}, "on_each_pair's_order": {"agree": 0, "disagree": 0, "too_close_to_tell": 3}}, "r²SCAN+rVV10 against rev-vdW-DF2": {"on_each_member's_sign": {"agree": 0, "disagree": 0, "too_close_to_tell": 3}, "on_each_pair's_order": {"agree": 0, "disagree": 0, "too_close_to_tell": 3}, "mean_difference": 0.0, "mean_absolute_difference_as_percent_of_the_mean_size": null, "mean_absolute_difference_in_changes_between_members_as_percent_of_their_mean_size": null}, "optB88-vdW against rev-vdW-DF2": {"on_each_member's_sign": {"agree": 0, "disagree": 0, "too_close_to_tell": 3}, "on_each_pair's_order": {"agree": 0, "disagree": 0, "too_close_to_tell": 3}, "mean_difference": 0.0, "mean_absolute_difference_as_percent_of_the_mean_size": null, "mean_absolute_difference_in_changes_between_members_as_percent_of_their_mean_size": null}, "RPBE against rev-vdW-DF2": {"on_each_member's_sign": {"agree": 0, "disagree": 0, "too_close_to_tell": 3}, "on_each_pair's_order": {"agree": 0, "disagree": 0, "too_close_to_tell": 3}, "mean_difference": 0.0, "mean_absolute_difference_as_percent_of_the_mean_size": null, "mean_absolute_difference_in_changes_between_members_as_percent_of_their_mean_size": null}}}]}